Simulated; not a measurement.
{"property": "how strain changes a point defect's energies", "host": "α-Al2O3", "formula": "Al2O3", "defect": "Si on a site of Al paired with Zr on a site of Al", "symbol": "Si_Al–Zr_Al", "method": "Plane-wave PAW DFT, in a supercell of 190 sites with one k-point away from Γ, Gaussian smearing of 0.01 eV and no symmetry, at 0 K and without vibrations, dispersion or spin–orbit coupling. Each charge starts from its own lowest site, structure and spin, which a search of many sites, rebonded shapes and random moves had found in r²SCAN and HSE06, without strain and with an older build. HSE06 relaxed the atoms to 0.005 eV/Å without strain, and to 0.01 at each strain of the series. DD-r²SCAN and r²SCAN each moved the atoms again, without strain. Each method has its own lattice and elastic constants, and its cutoff's middle is 510 eV in HSE06, 570 eV in DD-r²SCAN and 570 eV in r²SCAN. DD-r²SCAN is a dielectric-dependent global hybrid on r²SCAN, whose 32.2% of exact exchange is the inverse of r²SCAN's optical permittivity. G₀W₀ gives only the slope of the host's gap, on r²SCAN's orbitals and lattice and among 4×4×4 k-points. Each relaxed cell was searched for lower electronic states. A strained one starts from the unstrained structure and magnetic order, so another form may come lower under strain. Dipoles come from the stress less the perfect supercell's, averaged over the defect's own symmetry. Charged formation energies have Kumagai and Oba's correction, with r²SCAN's static permittivity and its slope in the strain. Their dipoles take the band edge's own slope, in place of the program's estimated offset.", "known_error": "Against measurements, and as a share of their mean size, HSE06 missed the volumes of 12 dopants in Si, Ge, GaAs and diamond by 20% on average, the pressure shifts of 16 levels in Si, Ge, GaAs and InP by 19%, and the traceless dipoles of 6 defects in Si and diamond by 26%, with every clear sign right. Most of those levels' shifts are largely the band's own. No other host was checked, and so no oxide or nitride.", "definitions": "Strain and stress are positive in tension. The conventional cell's a lies along x and its b in the plane of x and y, and tensors are listed as xx, yy, zz, yz, xz and xy. The elastic dipole is minus the formation energy's slope in the strain, with the atoms' chemical potentials fixed. The relaxation volume is that energy's slope in the pressure, where 1 Å³ is 6.24 meV/GPa. It's the crystal's change of volume at a fixed number of sites. An atom's listed neighbours are only its nearest, and may leave out bonds that are over about a tenth longer. A charged defect's values depend on where its electrons go, and have the Fermi level tied to the valence band's top unless they name the conduction band. Where a strain splits either edge, dipoles and slopes take its mean, while the series takes the highest valence state and the lowest conduction one. Under biaxial strain the crystal is a film on the named plane with a free face, and under uniaxial stress a bar along the named direction with free sides, both by linear elasticity. Slopes are for the printed orientation under each equivalent plane or direction. The series takes at each sign the one that lowers the energy most, as if the defect could turn. Each charge is oriented and turned by itself, so the difference of two charges' printed slopes needn't be a level's. The values hold only for the printed form and its copies under the host's symmetry. Any form on an unlike site or along an unlike bond wasn't strained, though it can lie close in energy and have slopes of the other sign.", "notes": ["At the charge +2: In the search this pair lay above its separated parts at every Fermi level, so it isn't bound, and would last only while they can't move.", "By the search it can also take the charge -4 and -3, at which it wasn't strained."], "host_crystal": {"space_group": "R-3c", "a_b_c_Å": {"HSE06": [4.753, 4.753, 12.98], "DD-r²SCAN": [4.719, 4.719, 12.89], "r²SCAN": [4.759, 4.759, 12.996]}, "volume_per_atom_Å3": {"HSE06": 8.46, "DD-r²SCAN": 8.29, "r²SCAN": 8.5}, "bulk_modulus_GPa": {"HSE06": 258, "DD-r²SCAN": 277, "r²SCAN": 255}, "elastic_constants_in_HSE06_GPa": {"C11": 500, "C12": 166, "C13": 121, "C14": 21, "C24": -21, "C33": 503, "C44": 150, "C56": 21, "C66": 167}, "band_gap_eV": {"HSE06": 8.17, "DD-r²SCAN": 10.51, "r²SCAN": 7.15}, "gap_under_pressure_meV_per_GPa": {"HSE06": 51.3, "DD-r²SCAN": 50.2, "r²SCAN": 49.6, "G₀W₀": 56.8}, "dipole_to_add_per_unit_charge_for_the_conduction_band_in_HSE06_eV": [17.6, 17.6, 5.3, 0.0, 0.0, 0.0]}, "states": [{"charge": 2, "net_spin_μB": 0, "structure_in_HSE06": {"point_group_within_0.1_Å": "1", "in_words": "One Si has 6 O at 1.76 to 1.87 Å, and lies on a site of Al, which in the perfect crystal has 6 neighbours at a mean 1.91 Å. One Zr has 3 O at 1.95 to 1.97 Å and 3 O at 2.12 to 2.22 Å, and lies 0.17 Å from a site of Al, which in the perfect crystal has 6 neighbours at a mean 1.91 Å.", "nearest_atoms_Å": ["Zr -1.20 -0.70 1.20", "Si 1.20 0.70 -1.20", "O 1.88 2.07 -0.34", "O 2.03 -0.61 -0.35", "O -0.37 0.64 -0.36", "O 2.59 0.69 -2.41", "O 0.48 1.91 -2.41", "O 0.48 -0.53 -2.41", "O -2.19 -2.23 1.91", "O 0.64 -0.78 1.89", "O -2.01 0.96 1.88", "O -2.67 -0.70 -0.33", "O -0.41 -1.96 -0.34"]}, "Bader_charges_and_volumes_in_HSE06": "Si +3.31 e and 2.6 Å³; Zr +2.71 e and 9.3 Å³; the perfect host's Al +2.59 e and 3.1 Å³; the perfect host's O -1.72 e and 12.0 Å³", "elastic_dipole_eV": {"HSE06": [9.3, 9.1, 21.0, 0.3, 0.3, -0.1], "DD-r²SCAN": [10.3, 10.1, 21.6, 0.3, 0.3, -0.1], "r²SCAN": [9.8, 9.7, 21.2, 0.2, 0.2, 0.0]}, "relaxation_volume_Å3": {"HSE06": 8.3, "DD-r²SCAN": 8.2, "r²SCAN": 8.7}, "relaxation_volume_with_the_Fermi_level_at_the_conduction_band_Å3": {"HSE06": 24.8, "DD-r²SCAN": 24.3, "r²SCAN": 24.6}, "slopes_of_the_formation_energy": {"meV_per_%_of_biaxial_strain": {"(0 0 1)": {"HSE06": -82, "DD-r²SCAN": -100, "r²SCAN": -95}}, "meV_per_%_of_strain_under_uniaxial_stress": {"[1 0 0], [0 1 0]": {"HSE06": -30, "DD-r²SCAN": -36, "r²SCAN": -34}, "[1 1 0]": {"HSE06": -27, "DD-r²SCAN": -34, "r²SCAN": -32}}}}, {"charge": 0, "net_spin_μB": 0, "structure_in_HSE06": {"point_group_within_0.1_Å": "3", "in_words": "One Zr has 6 O at 2.03 to 2.18 Å, 1 Si at 2.52 Å and 3 Al at 2.89 Å, and lies 0.41 Å from a site of Al, which in the perfect crystal has 6 neighbours at a mean 1.91 Å. One Si has 3 O at 1.72 Å, and lies 0.28 Å from a site of Al, which in the perfect crystal has 6 neighbours at a mean 1.91 Å. The host's other largest moves are O by 0.43 Å, O by 0.43 Å and O by 0.42 Å.", "nearest_atoms_Å": ["Si 0.00 0.00 -1.26", "Zr 0.00 0.00 1.26", "O -0.88 1.33 -1.89", "O 1.59 0.10 -1.89", "O -0.71 -1.43 -1.89", "O 0.95 1.61 0.46", "O -1.86 0.02 0.45", "O 0.92 -1.62 0.45", "O -1.01 -1.46 2.52", "O 1.77 -0.15 2.52", "O -0.76 1.61 2.52", "Al 2.50 -1.46 1.23", "Al 0.01 2.89 1.23", "Al -2.51 -1.43 1.23"]}, "Bader_charges_and_volumes_in_HSE06": "Zr +2.46 e and 9.7 Å³; Si +2.09 e and 6.6 Å³", "elastic_dipole_eV": {"HSE06": [29.6, 29.6, 22.4, 0.0, 0.0, 0.0], "DD-r²SCAN": [31.8, 31.8, 23.7, 0.0, 0.0, 0.0], "r²SCAN": [29.8, 29.8, 22.6, 0.0, 0.0, 0.0]}, "relaxation_volume_Å3": {"HSE06": 16.8, "DD-r²SCAN": 16.8, "r²SCAN": 17.1}, "slopes_of_the_formation_energy": {"meV_per_%_of_biaxial_strain": {"(0 0 1)": {"HSE06": -483, "DD-r²SCAN": -522, "r²SCAN": -490}}, "meV_per_%_of_strain_under_uniaxial_stress": {"[1 0 0], [0 1 0], [1 1 0]": {"HSE06": -169, "DD-r²SCAN": -184, "r²SCAN": -173}}}}, {"charge": -2, "net_spin_μB": 0, "structure_in_HSE06": {"point_group_within_0.1_Å": "3", "in_words": "One Zr has 3 O at 1.99 Å, 3 O at 2.25 Å and 1 Si at 2.71 Å, and lies 0.58 Å from a site of Al, which in the perfect crystal has 6 neighbours at a mean 1.91 Å. One Si has 3 O at 1.93 Å, 1 Al at 2.37 Å and 1 Zr at 2.71 Å, and lies 0.64 Å from a site of Al, which in the perfect crystal has 6 neighbours at a mean 1.91 Å. The host's other largest moves are Al by 0.83 Å, O by 0.43 Å, O by 0.43 Å and O by 0.43 Å.", "nearest_atoms_Å": ["Zr 0.00 0.00 -1.36", "Si 0.00 0.00 1.35", "O -0.85 1.72 1.53", "O -1.06 -1.60 1.53", "O 1.92 -0.12 1.53", "O 0.95 -1.62 -0.70", "O -1.87 -0.01 -0.70", "O 0.93 1.63 -0.70", "O 1.75 0.15 -2.75", "O -0.75 -1.59 -2.75", "O -1.01 1.45 -2.75", "Al 0.00 0.00 3.73"]}, "Bader_charges_and_volumes_in_HSE06": "Zr +2.45 e and 9.9 Å³; Si +0.59 e and 12.0 Å³", "elastic_dipole_eV": {"HSE06": [57.6, 57.6, 16.2, 0.0, 0.0, 0.0], "DD-r²SCAN": [60.9, 60.9, 16.8, 0.0, 0.0, 0.0], "r²SCAN": [57.7, 57.7, 15.8, 0.0, 0.0, 0.0]}, "relaxation_volume_Å3": {"HSE06": 26.6, "DD-r²SCAN": 26.2, "r²SCAN": 26.9}, "relaxation_volume_with_the_Fermi_level_at_the_conduction_band_Å3": {"HSE06": 10.2, "DD-r²SCAN": 10.1, "r²SCAN": 11.0}, "slopes_of_the_formation_energy": {"meV_per_%_of_biaxial_strain": {"(0 0 1)": {"HSE06": -1074, "DD-r²SCAN": -1138, "r²SCAN": -1080}}, "meV_per_%_of_strain_under_uniaxial_stress": {"[1 0 0], [0 1 0], [1 1 0]": {"HSE06": -377, "DD-r²SCAN": -401, "r²SCAN": -381}}}}], "levels": [{"transition": "(+2/0)", "notes": ["These charges' lowest forms are different centres, on unlike sites, along unlike axes or with their parts exchanged. So this level and its shifts hold only if the defect can move from one to the other."], "above_the_valence_band_eV": {"HSE06": 5.43, "DD-r²SCAN": 6.67, "r²SCAN": 4.61}, "growth_of_its_distance_from_the_valence_band_meV_per_GPa": {"HSE06": 26, "DD-r²SCAN": 27, "r²SCAN": 26}, "growth_of_its_distance_from_the_conduction_band_meV_per_GPa": {"HSE06": 25, "DD-r²SCAN": 24, "r²SCAN": 23}}, {"transition": "(0/-2)", "above_the_valence_band_eV": {"HSE06": 7.37, "DD-r²SCAN": 8.73, "r²SCAN": 6.58}, "growth_of_its_distance_from_the_valence_band_meV_per_GPa": {"HSE06": 31, "DD-r²SCAN": 29, "r²SCAN": 30}, "growth_of_its_distance_from_the_conduction_band_meV_per_GPa": {"HSE06": 20, "DD-r²SCAN": 21, "r²SCAN": 19}}], "agreement_of_the_methods": "Each of the defect's volumes and slopes has 3 methods. Of the 16 that aren't close to zero, they agree on every sign, and their range is a median 6% of the largest size. They agree on the order of the charges' volumes.", "series_in_HSE06": {"hydrostatic_pressure": {"volume_change_%": [-1.5, 0.0, 1.5], "pressure_GPa": [3.99, 0.0, -3.74], "band_gap_eV": [8.369, 8.17, 7.973], "charge_+2": {"change_in_formation_energy_meV": [201, 0, -195], "the_same_at_the_conduction_band_meV": [599, 0, -589], "mean_distance_from_Si_to_its_6_nearest_O_Å": [1.805, 1.812, 1.819], "mean_distance_from_Zr_to_its_5_nearest_O_Å": [2.023, 2.029, 2.035]}, "charge_0": {"change_in_formation_energy_meV": [410, 0, -400], "mean_distance_from_Zr_to_its_6_nearest_O_Å": [2.095, 2.104, 2.113], "mean_distance_from_Si_to_its_3_nearest_O_Å": [1.71, 1.715, 1.72]}, "charge_-2": {"change_in_formation_energy_meV": [646, 0, -640], "mean_distance_from_Zr_to_its_3_nearest_O_Å": [1.979, 1.985, 1.991], "mean_distance_from_Si_to_its_3_nearest_O_Å": [1.914, 1.927, 1.941]}, "(+2/0)_between_different_centres_above_the_valence_band_eV": [5.538, 5.434, 5.331], "(0/-2)_above_the_valence_band_eV": [7.489, 7.37, 7.25]}, "biaxial_strain_on_(0 0 1)": {"strain_%": [-2.0, -1.0, 0.0, 1.0, 2.0], "stress_GPa": [-13.01, -6.29, 0.0, 5.88, 11.37], "volume_change_per_unit_strain": 1.52, "band_gap_eV": [8.594, 8.408, 8.17, 7.843, 7.519], "rise_of_the_valence_top_beyond_its_mean_slope_meV": [222, 88, 0, -2, -6], "charge_+2": {"change_in_formation_energy_meV": [626, 260, 0, -79, -156], "the_same_at_the_conduction_band_meV": [1474, 736, 0, -733, -1458], "mean_distance_from_Si_to_its_6_nearest_O_Å": [1.797, 1.804, 1.812, 1.82, 1.827], "mean_distance_from_Zr_to_its_5_nearest_O_Å": [2.011, 2.02, 2.029, 2.038, 2.047]}, "charge_0": {"change_in_formation_energy_meV": [986, 488, 0, -478, -946], "mean_distance_from_Zr_to_its_6_nearest_O_Å": [2.082, 2.093, 2.104, 2.114, 2.125], "mean_distance_from_Si_to_its_3_nearest_O_Å": [1.7, 1.708, 1.715, 1.723, 1.73]}, "charge_-2": {"change_in_formation_energy_meV": [1713, 897, 0, -1056, -2091], "mean_distance_from_Zr_to_its_3_nearest_O_Å": [1.964, 1.975, 1.985, 1.995, 2.006], "mean_distance_from_Si_to_its_3_nearest_O_Å": [1.889, 1.908, 1.927, 1.946, 1.965]}, "(+2/0)_between_different_centres_above_the_valence_band_eV": [5.614, 5.547, 5.434, 5.234, 5.038], "(0/-2)_above_the_valence_band_eV": [7.734, 7.575, 7.37, 7.081, 6.798]}, "uniaxial_stress_along_[1 0 0]_unless_another_is_named": {"strain_%": [-1.0, 0.0, 1.0], "stress_GPa": [-4.3, 0.0, 4.23], "volume_change_per_unit_strain": 0.53, "band_gap_eV": [8.242, 8.17, 8.053], "rise_of_the_valence_top_beyond_its_mean_slope_meV": [40, 0, 0], "charge_+2": {"direction": ["[1 1 0]", null, "[0 1 0]"], "change_in_formation_energy_meV": [106, 0, -31], "the_same_at_the_conduction_band_meV": [250, 0, -265], "mean_distance_from_Si_to_its_6_nearest_O_Å": [1.809, 1.812, 1.815], "mean_distance_from_Zr_to_its_5_nearest_O_Å": [2.027, 2.029, 2.034]}, "charge_0": {"change_in_formation_energy_meV": [169, 0, -170], "mean_distance_from_Zr_to_its_6_nearest_O_Å": [2.1, 2.104, 2.107], "mean_distance_from_Si_to_its_3_nearest_O_Å": [1.713, 1.715, 1.718]}, "charge_-2": {"change_in_formation_energy_meV": [290, 0, -378], "mean_distance_from_Zr_to_its_3_nearest_O_Å": [1.981, 1.985, 1.989], "mean_distance_from_Si_to_its_3_nearest_O_Å": [1.921, 1.927, 1.934]}, "(+2/0)_between_different_centres_above_the_valence_band_eV": [5.465, 5.434, 5.364], "(0/-2)_above_the_valence_band_eV": [7.431, 7.37, 7.266]}}, "run_times": ["HSE06 relaxation and search for lower states of the perfect supercell, in the DFT code (190 atoms): 35 s on one H200.", "HSE06 relaxation and search for lower states, in the DFT code, 3 runs (190 atoms): 26 to 34 s each on one H100.", "HSE06 relaxations and searches for lower states under strain of the perfect supercell, in the DFT code (190 atoms): 43 s on one H100.", "HSE06 relaxations and searches for lower states under strain of the perfect supercell, in the DFT code, 4 runs (190 atoms): 38 to 74 s each on one H200.", "HSE06 relaxations and searches for lower states under strain, in the DFT code, 3 runs (190 atoms): 199 to 215 s each on one H100.", "DD-r²SCAN relaxation and search for lower states of the perfect supercell, in the DFT code (190 atoms): 36 s on one H200.", "DD-r²SCAN relaxation and search for lower states, in the DFT code, 3 runs (190 atoms): 42 to 55 s each on one H100.", "r²SCAN relaxation and search for lower states of the perfect supercell, in the DFT code (190 atoms): 118 s on 8 vCPUs (AMD EPYC).", "r²SCAN relaxation and search for lower states, in the DFT code, 3 runs (190 atoms): 202 to 288 s each on 8 vCPUs (AMD EPYC 9755)."]}